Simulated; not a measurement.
{"property": "ideal tensile strength", "host": "GaAs", "host_structure": "zinc-blende", "load": "tension along [1 1 1]", "guest": "Sb on 1 of 8 As sites", "cell": "Ga8As7Sb", "series": ["The ideal strength of zinc-blende GaAs in tension along [1 1 1], with a guest on 1 of 8 As sites", "The ideal strength of zinc-blende GaAs in tension along [1 1 1], by its share of Sb on As sites"], "definition": "The crystal is stretched along [1 1 1], which is z, with its atoms and the other five stresses relaxed. The x axis is along [1 -1 0]. The guests form an ordered, neutral superlattice, whether or not so much would dissolve. Its planes of guests can set the peak, so a random solution's strength may be quite different. The ideal strength is the first peak of the true stress against the engineering strain, along a path that keeps the cell's periodicity and the symmetry that the load leaves. It is an upper bound for a crystal with no defects, and real ones usually fail far below it.", "method": "r²SCAN, PBEsol and RPBE each relaxed the crystal and followed its own path, in VASP 6.6.1 (a patched build), in a cell of 16 atoms with 216 k-points and Gaussian smearing of 0.1 eV. All values are from plane waves to 600 eV and the PAW datasets Ga_h, As_d and Sb_d_GW. Stresses were corrected for the basis's Pulay stress. An optimiser of ours relaxed whatever the load's symmetry leaves free, until what was left should change the stress by about 1% or 0.02 GPa, though a point, even the peak, can be some 6% high where the crystal is about to give way. The highest point was then nudged, within that symmetry, and relaxed again more tightly. A fall of under 2% or 0.1 GPa isn't counted as a peak. The peak is the highest calculated point, so its strain can be off by half a step, and its stress can be about 2% low. HSE06 is a single point at r²SCAN's peak, on 8 k-points. Its stress is the slope of its energy along that path, with r²SCAN's change to the finer mesh added, so it only estimates its own peak. The runs had no spin, and at the highest stress a start from parallel moments found no lower state. With no load, the cell was also relaxed from a shake, which found nothing over 0.015 eV lower. It was then relaxed with each unlike bond of the guest pulled open by 1 Å, which found nothing over 0.01 eV lower. The pure host's path, on its own usual k-mesh, was tested near its highest stress, and further back if it was unstable there. The test took the phonons by finite displacements (Phonopy), at the 16 wavevectors of a supercell of 32 atoms with 54 k-points, and long waves in every direction from the elastic constants under that stress. It misses instabilities at other wavevectors, and any that has healed by that strain. Wavevectors are in the conventional cell's reciprocal vectors. Gaps are those on the k-mesh. There is no spin–orbit coupling, zero-point motion or temperature.", "known_errors": "Values of this sort haven't been checked against measurements. In a sample of cases, a finer k-mesh with less smearing moved most peaks by under 1%, but several metals' by up to 7%. Where a curve pauses, the mesh can also decide whether that pause counts as the first peak, and so change the value severalfold. Single points in a second code, our DFT code, on the same structures gave most peak stresses within 2%, and all over 1 GPa within 6%. Where PBEsol's peak was estimated in the same way as HSE06's, as a test, it missed that functional's own by 1% at the median, but by over 10% in a few cases. ", "doubts": ["Some of these results are doubtful; see the notes after them."], "peak_stress_GPa": {"r2SCAN": 12.2, "PBEsol": 11.9, "RPBE": 8.88, "HSE06": 12.2}, "agreement": "The methods span 3.32 GPa, or 29% of their mean size.", "strain_at_the_peak_percent": {"r2SCAN": 15.0, "PBEsol": 15.0, "RPBE": 13.8}, "how_the_path_ends": {"r2SCAN, PBEsol and RPBE": "The stress passes through a smooth peak."}, "earlier_instability": "Whether a distortion that the path forbids sets in earlier wasn't tested. In r²SCAN, in the pure host, no tested phonon or long wave is clearly unstable at a strain of 15.0%, where the stress is 100% of its highest.", "pure_host_peak_stress_on_the_same_k_points_GPa": {"r2SCAN": 13.1, "PBEsol": 12.9, "RPBE": 9.57}, "change_from_the_pure_host_percent": {"r2SCAN": -6.9, "PBEsol": -7.1, "RPBE": -7.2}, "agreement_on_the_change": "The methods agree on the sign. They span 0.3 percentage points, or 4% of their mean size.", "unstrained_crystal": {"space_group": "F-43m (216)", "conventional_cell_to_which_the_indices_refer_as_a_mean_over_the_supercell": {"r2SCAN": {"a_ang": 5.731}, "PBEsol": {"a_ang": 5.721}, "RPBE": {"a_ang": 5.869}}, "volume_that_the_guest_adds_good_to_about_1_r2SCAN_ang3": 11.9, "structure_r2SCAN": {"cell_ang": [[-4.053, -2.34, 6.618], [4.053, -2.34, 6.618], [0.0, 4.679, 6.618]], "atoms_ang": ["Ga 0.000 0.000 -0.089", "Ga 0.000 2.424 3.338", "As 0.000 2.341 5.790", "Ga 2.099 -1.212 3.338", "As 2.027 -1.170 5.790", "Ga 2.031 1.172 6.616", "As 2.027 1.170 9.100", "Ga -2.099 -1.212 3.338", "As -2.027 -1.170 5.790", "Ga -2.031 1.172 6.616", "As -2.027 1.170 9.100", "Ga 0.000 -2.345 6.616", "As 0.000 -2.341 9.100", "Ga 0.000 0.000 9.932", "As 0.000 0.000 12.408", "Sb 0.000 0.000 2.482"]}}, "path_r2SCAN": {"columns": ["strain_percent", "stress_GPa", "energy_meV_per_atom", "volume_change_percent", "strain_along_x_percent", "strain_along_y_percent", "the_Ga–As_bond_that_stretches_most_ang", "gap_eV"], "rows": ["0.0 | 0.0 | 0.0 | 0.0 | 0.0 | 0.0 | 2.484 | 0.5", "1.0 | 1.35 | 1.0 | 0.7 | -0.2 | -0.2 | 2.501 | 0.43", "2.5 | 3.21 | 6.0 | 1.7 | -0.4 | -0.4 | 2.528 | 0.3", "5.0 | 6.14 | 23.0 | 3.5 | -0.7 | -0.7 | 2.579 | 0.09", "7.5 | 8.59 | 49.7 | 5.4 | -1.0 | -1.0 | 2.637 | 0.0", "10.0 | 10.6 | 84.2 | 7.4 | -1.2 | -1.2 | 2.71 | 0.0", "12.5 | 11.8 | 124.4 | 9.5 | -1.3 | -1.3 | 2.799 | 0.0", "15.0 | 12.2 | 167.5 | 11.9 | -1.4 | -1.4 | 2.917 | 0.0", "16.2 | 12.1 | 189.2 | 13.1 | -1.4 | -1.4 | 2.981 | 0.0", "17.5 | 11.7 | 210.2 | 14.3 | -1.4 | -1.4 | 3.065 | 0.0"]}, "path_PBEsol_strain_percent_and_stress_GPa": "0.0 0.0; 1.0 1.21; 2.5 2.97; 5.0 5.72; 7.5 8.07; 10.0 9.97; 12.5 11.3; 15.0 11.9; 17.5 11.8; 20.0 9.53", "path_RPBE_strain_percent_and_stress_GPa": "0.0 0.0; 1.0 1.04; 2.5 2.54; 5.0 4.81; 7.5 6.68; 10.0 8.04; 12.5 8.79; 13.8 8.88; 15.0 8.8; 16.2 8.45; 17.5 7.5", "at_the_highest_stress_r2SCAN": {"space_group": "R3m (160)", "stresses_xx_yy_zz_yz_xz_xy_GPa_tension_positive": [0.01, 0.01, 12.2, 0.0, 0.0, 0.0], "bonds_in_the_cell_with_their_lengths_unstrained_and_here_ang": ["3 Ga–As: 2.48 to 2.92", "1 Ga–As: 2.48 to 2.86", "3 Ga–As: 2.45 to 2.77", "1 Ga–Sb: 2.57 to 2.85", "3 Ga–Sb: 2.57 to 2.61", "3 Ga–As: 2.45 to 2.48", "6 Ga–As: 2.45 to 2.47", "6 Ga–As: 2.48 to 2.50", "3 Ga–As: 2.48 to 2.49", "3 Ga–As: 2.48 to 2.48"], "structure": {"cell_ang": [[-3.997, -2.308, 7.61], [3.997, -2.308, 7.61], [0.0, 4.615, 7.61]], "atoms_ang": ["Ga 0.000 0.000 -0.057", "Ga 0.000 2.383 3.870", "As 0.000 2.310 6.640", "Ga 2.064 -1.191 3.870", "As 2.000 -1.155 6.640", "Ga 2.004 1.157 7.579", "As 2.009 1.160 10.496", "Ga -2.064 -1.191 3.870", "As -2.000 -1.155 6.640", "Ga -2.004 1.157 7.579", "As -2.009 1.160 10.496", "Ga 0.000 -2.314 7.579", "As 0.000 -2.319 10.496", "Ga 0.000 0.000 11.400", "As 0.000 0.000 14.262", "Sb 0.000 0.000 2.795"]}}, "gaps_there_on_HSE06's_mesh_eV": {"HSE06": 0.0, "r2SCAN": 0.0}, "notes_on_the_results": {"doubts": ["HSE06's estimate is rough, since on its coarser k-mesh the same estimate of r²SCAN's own stress is 8% off."]}, "run_times": ["r²SCAN relaxation of the crystal, in VASP, 2 runs (2 atoms): 92 to 220 s each on 16 vCPUs (AMD EPYC).", "r²SCAN relaxations of the crystal with its guest, in VASP (16 atoms): 2,901 s on 32 vCPUs (AMD EPYC).", "r²SCAN relaxation of the crystal, in VASP (16 atoms): 3,639 s on 32 vCPUs (AMD EPYC).", "r²SCAN relaxations along the path, in VASP, 8 runs (16 atoms): 1,257 to 6,064 s each on 32 vCPUs (AMD EPYC, Intel Xeon).", "r²SCAN relaxations along the path, in VASP, 3 runs (2 atoms): 482 to 1,261 s each on 16 vCPUs (AMD EPYC).", "r²SCAN phonons and stiffness of the unstrained crystal, in VASP (32 atoms): 3,883 s on 32 vCPUs (AMD EPYC).", "r²SCAN phonons and stiffness of the strained crystal, in VASP (32 atoms): 9,867 s on 32 vCPUs (AMD EPYC).", "r²SCAN single point at the peak, and a trial of moments, in VASP (16 atoms): 1,895 s on 32 vCPUs (AMD EPYC).", "HSE06 single point at the peak, in VASP (16 atoms): 6,378 s on 32 vCPUs (Intel Xeon).", "r²SCAN single point at the peak, in VASP (16 atoms): 298 s on 32 vCPUs (Intel Xeon).", "PBEsol relaxation of the crystal, in VASP (16 atoms): 926 s on 32 vCPUs (AMD EPYC).", "PBEsol relaxations along the path, in VASP, 2 runs (16 atoms): 1,152 to 1,222 s each on 32 vCPUs (AMD EPYC, Intel Xeon).", "PBEsol relaxation of the crystal, in VASP (2 atoms): 13 s on 16 vCPUs (AMD EPYC).", "PBEsol relaxations along the path, in VASP (2 atoms): 256 s on 16 vCPUs (AMD EPYC).", "RPBE relaxation of the crystal, in VASP (16 atoms): 343 s on 32 vCPUs (AMD EPYC).", "RPBE relaxations along the path, in VASP, 3 runs (16 atoms): 501 to 1,263 s each on 32 vCPUs (AMD EPYC).", "RPBE relaxation of the crystal, in VASP (2 atoms): 30 s on 16 vCPUs (AMD EPYC).", "RPBE relaxations along the path, in VASP (2 atoms): 300 s on 16 vCPUs (AMD EPYC)."]}